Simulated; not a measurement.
{"material": "P4/mmm FePt(101) on Cmc2₁ Si₂N₂O(110)", "family": "metals on semiconductors and insulators", "design": {"substrate": "Si2N2O", "film": "FePt", "fit": 1}, "method": "One abrupt interface between two stoichiometric slabs in vacuum, at 0 K, with the film strained to the substrate. Indices are on the axes of each space group's standard setting. Each crystal was relaxed beforehand in r²SCAN+rVV10 in VASP. The learned potential PET-MAD ranked its faces and endings, and with D3 chose the arrangement, and but for magnetic metals and some other magnets set the film's thinning and inner displacements and each slab's far face, which DFT holds as they are. r²SCAN+rVV10 in our DFT code (PAW, 480 eV, dipole correction) relaxed up to 6 Å on each side of the interface, and the same atoms of each slab alone, for up to three pairs of endings. The values are those of the pair with the highest work of separation less the cost of its two cuts, which is the potential's less what the bare slabs gain in DFT. Band edges are those of the unstrained bulk crystals in HSE06, plus any spin–orbit shift from r²SCAN in VASP, lined up by the atoms' potentials in each slab's middle, and followed to the interface along any field there.", "check_against_measurements": {"summary": "The barriers were compared with published measurements on 249 pairs, whatever face was measured and with a pair's two barriers related by its measured gap, and were 0.45 eV off for electrons and 0.53 for holes (root mean square), with the largest misses on wide gaps. Their differences between two substrates under one metal beat predicting none, though for electrons only narrowly without the gaps of over 5 eV, but those between two metals on one substrate didn't: they were 0.44 eV off against 0.38, though 70% of those measured at 0.2 eV or more had the right sign. The works were compared with those of 62 pairs, mostly from liquid drops on ceramics or glass and then raised by 28% (the median by which the solid metals' calculated surface energies exceed their liquids' measured surface tensions), and were 0.76 J/m² too high on average, most of all on nitrides, SiC and diamond, and their differences were worse than predicting none (1.04 against 0.54 J/m²). The dipole is unchecked. Where two metals' barriers were calculated to differ by 0.65 eV or more, the measured difference was typically a third of that, so a ranking of metals is the calculation's, and may not hold in real contacts. The 25 electron barriers that were calculated at 0.6 eV or less, with 1.5 eV or more for holes, were 0.5 eV too low on average. About a fifth of the library was added after this comparison: most of its magnets, ordered alloys and semimetals, every crystal of over 24 atoms, and those with Pr, Nd or a noble gas. Eleven electron barriers with those metals, seven of them Cr's, were then 0.77 eV off, or 0.43 without Cr on BN, which was 2.2 eV too low. Three more were stopped unfinished.", "properties": {"electron barrier": {"bar": "missed, with an error in a change of substrate of 0.63 eV, against a bar of 0.40 and 1.31 for predicting no change", "least_change_taken_as_resolved": "0.65 eV"}, "hole barrier": {"bar": "missed, with an error in a change of substrate of 0.80 eV, against a bar of 0.40 and 1.71 for predicting no change", "least_change_taken_as_resolved": "0.8 eV"}}, "failed": {"a barrier's change between two metals on one substrate": "an error of 0.44 eV, against a bar of 0.40 and 0.38 for predicting no change", "work of separation": "an error in a change of 1.04 J/m², against a bar of 0.45 and 0.54 for predicting no change"}}, "known_limit": "Against measurements of liquid metals on crystals with a gap, this method's works of separation did worse than predicting no change. They are those of ideal, clean faces, and can be many times the measured ones, above all on diamond, SiC and nitrides.", "warnings": ["Nothing tests how far the two crystals would react in time, or whether this interface could be grown. Other faces, endings or oxygen contents can give very different values."], "substrate": {"formula": "Si2N2O", "space_group": "Cmc2_1", "lattice_lengths_A": [8.874, 5.489, 4.849], "face": "(110)", "cells_in_the_ending": 1, "outer_planes_before_relaxing": "SiN, O at 0.6 Å, N at 1.2 Å, Si₂ at 1.6 Å", "on_the_relaxed_bare_face": "each element's outermost atom lies at a depth of 0.0 Å for N, 0.4 Å for Si and 0.5 Å for O", "hse06_gap_eV": 6.65, "r2scan_rvv10_gap_without_spin_orbit_coupling_eV": 5.54, "spin_orbit_coupling_included": false, "bare_ionisation_energy_eV": 7.83, "bare_electron_affinity_eV": 1.18}, "film": {"formula": "FePt", "space_group": "P4/mmm", "lattice_lengths_A": [2.727, 2.727, 3.709], "face": "(101)", "cells_in_the_ending": 1, "outer_planes_before_relaxing": "FePt, FePt at 2.2 Å", "on_the_relaxed_bare_face": "each element's outermost atom lies at a depth of 0.0 Å for Fe and 0.3 Å for Pt", "note": "The lattice lengths are the unstrained crystal's, and the bare levels the strained film's.", "bare_work_function_eV": 4.76}, "fit": "4 cells of FePt(101) on 2 of Si₂N₂O(110), with [1-1-1] along [1-10], in 50.6 Å² and 128 atoms; the film is strained by +3.5% and −2.7% in the plane and −0.5% along its normal", "values": {"electron_barrier_eV": 4.06, "hole_barrier_eV": 2.59, "work_of_separation_J_per_m2": 2.13, "shortest_distance_across_A": 1.95, "interface_dipole_eV": -0.48}, "standard_errors": {}, "definitions": {"electron_barrier_eV": "The substrate's conduction edge less the Fermi level.", "hole_barrier_eV": "The Fermi level less the substrate's valence edge.", "work_of_separation_J_per_m2": "The energy to part the interface into two relaxed slabs, with the film still strained.", "shortest_distance_across_A": "The shortest distance between an atom of the substrate and one of the film.", "interface_dipole_eV": "How far joining raises the film's levels against the substrate's, from where a common vacuum level puts them."}, "search": ["the learned potential PET-MAD, with D3's dispersion, relaxed 32 placings, and has a work of separation of 2.09 J/m² for this one", "Si₂N₂O ends, before relaxing and in one cell of its face, in SiN, O at 0.6 Å, N at 1.2 Å, Si₂ at 1.6 Å", "FePt ends, before relaxing and in one cell of its face, in FePt, FePt at 2.2 Å", "FePt's (101) is (111) on the fcc-like axes that are often used for it", "the potential has no spin, and was given Cr in place of Fe", "in the search, ferromagnetic FePt kept its bulk's structure throughout"], "other_endings": [], "bonding": "shortest distance across 1.95 Å (Fe–N, the film's atom first); contacts within 1.17 times their covalent radii and 0.7 Å of both atoms' shortest: Fe–N 4.0 per nm² at 1.95–2.07 Å, Fe–O 2.0 per nm² at 2.27 Å, Pt–N 2.0 per nm² at 2.29 Å, Fe–Si 4.0 per nm² at 2.33–2.75 Å, Pt–Si 4.0 per nm² at 2.34–2.86 Å", "structure": {"cell_A": [[0.0, 5.217, 0.0], [-9.698, 0.0, 0.0], [0.0, 0.0, 43.2]], "symbols": "N Si O N Si Si N O Si N N Si O N Si Si N O Si N N Si O N Si Si N O Si N N Si O N Si Si N O Si N N Si O N Si Si N O Si N N Si O N Si Si N O Si N N Si O N Si Si N O Si N N Si O N Si Si N O Si N Fe Pt Fe Pt Fe Pt Fe Pt Fe Pt Fe Pt Fe Pt Fe Pt Fe Pt Fe Pt Fe Pt Fe Pt Fe Pt Fe Pt Fe Pt Fe Pt Fe Pt Fe Pt Fe Pt Fe Pt Fe Pt Fe Pt Fe Pt Fe Pt", "substrate_atoms": 80, "positions_from_the_learned_potential_A": [[-4.12, 2.26, 6.61], [-2.62, 2.62, 7.03], [-2.03, 4.1, 7.14], [-1.67, 1.46, 7.77], [-9.67, 1.68, 8.01], [-2.42, 0.01, 8.29], [-4.1, 0.19, 8.58], [-4.63, 2.77, 9.25], [-0.0, 4.31, 9.7], [-1.68, 4.71, 9.76], [-4.1, 4.51, 11.24], [-2.43, 4.88, 11.3], [-2.17, 1.17, 11.83], [-1.68, 3.77, 12.39], [-0.0, 4.01, 12.71], [-2.43, 2.33, 12.94], [-4.1, 2.56, 13.26], [-4.59, 5.16, 13.82], [-0.0, 1.45, 14.36], [-1.68, 1.84, 14.42], [-4.1, 1.61, 15.9], [-2.43, 1.99, 15.96], [-2.17, 3.5, 16.5], [-1.68, 0.89, 17.06], [-0.0, 1.12, 17.38], [-2.43, 4.66, 17.61], [-4.1, 4.89, 17.93], [-4.59, 2.27, 18.49], [-0.0, 3.78, 19.02], [-1.67, 4.15, 19.09], [-4.08, 3.89, 20.53], [-2.42, 4.3, 20.64], [-2.19, 0.62, 21.12], [-1.67, 3.22, 21.78], [-9.68, 3.41, 22.05], [-2.41, 1.73, 22.3], [-4.08, 2.0, 22.56], [-4.72, 4.64, 22.97], [-0.02, 0.85, 23.65], [-1.71, 1.06, 23.72], [-8.97, 2.26, 6.61], [-7.47, 2.62, 7.03], [-6.88, 4.1, 7.14], [-6.52, 1.46, 7.77], [-4.82, 1.68, 8.01], [-7.27, 0.01, 8.29], [-8.95, 0.19, 8.58], [-9.48, 2.77, 9.25], [-4.85, 4.31, 9.7], [-6.53, 4.71, 9.76], [-8.95, 4.51, 11.24], [-7.28, 4.88, 11.3], [-7.02, 1.17, 11.83], [-6.52, 3.77, 12.39], [-4.85, 4.01, 12.71], [-7.27, 2.33, 12.94], [-8.95, 2.56, 13.26], [-9.44, 5.16, 13.82], [-4.85, 1.45, 14.36], [-6.52, 1.84, 14.42], [-8.95, 1.61, 15.9], [-7.27, 1.99, 15.96], [-7.02, 3.5, 16.5], [-6.52, 0.89, 17.06], [-4.85, 1.12, 17.38], [-7.27, 4.66, 17.61], [-8.95, 4.89, 17.93], [-9.44, 2.27, 18.49], [-4.85, 3.78, 19.01], [-6.52, 4.19, 19.09], [-8.96, 3.96, 20.58], [-7.27, 4.28, 20.64], [-6.97, 0.51, 21.32], [-6.53, 3.12, 21.65], [-4.87, 3.39, 21.96], [-7.28, 1.74, 22.33], [-8.98, 1.9, 22.48], [-9.27, 4.5, 23.25], [-4.86, 0.89, 23.65], [-6.45, 1.56, 23.84], [-6.0, 4.0, 36.59], [-6.0, 1.39, 36.59], [-5.15, 0.15, 34.4], [-7.58, 4.07, 34.4], [-4.3, 1.53, 32.21], [-6.73, 0.22, 32.21], [-5.87, 4.2, 30.03], [-5.87, 1.6, 30.03], [-5.02, 0.36, 27.84], [-7.45, 4.27, 27.84], [-6.6, 3.04, 25.65], [-6.6, 0.43, 25.65], [-8.43, 0.08, 36.59], [-8.43, 2.69, 36.59], [-7.58, 1.46, 34.4], [-0.3, 0.15, 34.4], [-6.73, 2.83, 32.21], [-9.15, 1.53, 32.21], [-8.3, 0.29, 30.03], [-8.3, 2.9, 30.03], [-7.45, 1.66, 27.84], [-0.18, 0.36, 27.84], [-9.02, 4.34, 25.65], [-9.02, 1.73, 25.65], [-1.15, 1.39, 36.59], [-1.15, 4.0, 36.59], [-0.3, 2.76, 34.4], [-2.73, 1.46, 34.4], [-9.15, 4.14, 32.21], [-1.88, 2.83, 32.21], [-1.03, 1.6, 30.03], [-1.03, 4.2, 30.03], [-0.18, 2.97, 27.84], [-2.6, 1.66, 27.84], [-1.75, 0.43, 25.65], [-1.75, 3.04, 25.65], [-3.58, 2.69, 36.59], [-3.58, 0.08, 36.59], [-2.73, 4.07, 34.4], [-5.15, 2.76, 34.4], [-1.88, 0.22, 32.21], [-4.3, 4.14, 32.21], [-3.45, 2.9, 30.03], [-3.45, 0.29, 30.03], [-2.6, 4.27, 27.84], [-5.02, 2.97, 27.84], [-4.17, 1.73, 25.65], [-4.17, 4.34, 25.65]], "relaxed_positions_A": [[-4.12, 2.26, 6.61], [-2.62, 2.62, 7.03], [-2.03, 4.1, 7.14], [-1.67, 1.46, 7.77], [-9.67, 1.68, 8.01], [-2.42, 0.01, 8.29], [-4.1, 0.19, 8.58], [-4.63, 2.77, 9.25], [-0.0, 4.31, 9.7], [-1.68, 4.71, 9.76], [-4.1, 4.51, 11.24], [-2.43, 4.88, 11.3], [-2.17, 1.17, 11.83], [-1.68, 3.77, 12.39], [-0.0, 4.01, 12.71], [-2.43, 2.33, 12.94], [-4.1, 2.56, 13.26], [-4.59, 5.16, 13.82], [-0.0, 1.45, 14.36], [-1.68, 1.84, 14.42], [-4.1, 1.61, 15.9], [-2.43, 1.99, 15.96], [-2.17, 3.5, 16.5], [-1.68, 0.89, 17.06], [-0.0, 1.12, 17.38], [-2.43, 4.66, 17.61], [-4.1, 4.89, 17.93], [-4.59, 2.27, 18.49], [-0.01, 3.79, 19.02], [-1.68, 4.15, 19.08], [-4.1, 3.92, 20.54], [-2.43, 4.36, 20.62], [-2.23, 0.7, 21.01], [-1.68, 3.28, 21.76], [-9.69, 3.46, 22.05], [-2.44, 1.77, 22.23], [-4.11, 2.01, 22.58], [-4.6, 4.63, 23.09], [-0.03, 0.94, 23.66], [-1.71, 1.07, 23.59], [-8.97, 2.26, 6.61], [-7.47, 2.62, 7.03], [-6.88, 4.1, 7.14], [-6.52, 1.46, 7.77], [-4.82, 1.68, 8.01], [-7.27, 0.01, 8.29], [-8.95, 0.19, 8.58], [-9.48, 2.77, 9.25], [-4.85, 4.31, 9.7], [-6.53, 4.71, 9.76], [-8.95, 4.51, 11.24], [-7.28, 4.88, 11.3], [-7.02, 1.17, 11.83], [-6.52, 3.77, 12.39], [-4.85, 4.01, 12.71], [-7.27, 2.33, 12.94], [-8.95, 2.56, 13.26], [-9.44, 5.16, 13.82], [-4.85, 1.45, 14.36], [-6.52, 1.84, 14.42], [-8.95, 1.61, 15.9], [-7.27, 1.99, 15.96], [-7.02, 3.5, 16.5], [-6.52, 0.89, 17.06], [-4.85, 1.12, 17.38], [-7.27, 4.66, 17.61], [-8.95, 4.89, 17.93], [-9.44, 2.27, 18.49], [-4.86, 3.78, 19.02], [-6.53, 4.18, 19.1], [-8.96, 3.98, 20.58], [-7.27, 4.33, 20.64], [-6.99, 0.6, 21.22], [-6.53, 3.21, 21.73], [-4.85, 3.44, 22.01], [-7.26, 1.76, 22.31], [-8.96, 1.98, 22.52], [-9.32, 4.57, 23.26], [-4.83, 0.91, 23.72], [-6.5, 1.38, 23.82], [-6.44, 3.67, 36.63], [-6.44, 1.06, 36.63], [-5.59, -0.18, 34.45], [-8.02, 3.74, 34.45], [-4.74, 1.2, 32.26], [-7.16, -0.11, 32.26], [-6.33, 3.85, 30.03], [-6.27, 1.24, 30.09], [-5.47, -0.06, 27.91], [-7.9, 3.7, 27.65], [-6.72, 2.64, 25.44], [-6.94, 0.05, 25.63], [-8.87, -0.24, 36.63], [-8.87, 2.36, 36.63], [-8.02, 1.13, 34.45], [-0.74, -0.18, 34.45], [-7.16, 2.5, 32.26], [-9.59, 1.2, 32.26], [-8.7, -0.12, 29.98], [-8.69, 2.52, 30.06], [-7.75, 1.07, 27.98], [-0.61, -0.14, 27.73], [-9.3, 4.15, 25.48], [-9.18, 1.6, 25.84], [-1.59, 1.06, 36.63], [-1.59, 3.67, 36.63], [-0.74, 2.43, 34.45], [-3.17, 1.13, 34.45], [-9.59, 3.81, 32.26], [-2.32, 2.5, 32.26], [-1.39, 1.18, 30.1], [-1.44, 3.83, 30.07], [-0.56, 2.45, 28.05], [-2.93, 1.32, 27.98], [-2.1, 0.46, 25.4], [-1.9, 3.03, 25.92], [-4.02, 2.36, 36.63], [-4.02, -0.24, 36.63], [-3.17, 3.74, 34.45], [-5.59, 2.43, 34.45], [-2.32, -0.11, 32.26], [-4.74, 3.81, 32.26], [-3.91, 2.52, 30.11], [-3.87, -0.09, 30.09], [-3.08, 3.94, 27.94], [-5.43, 2.55, 27.84], [-4.19, 1.54, 25.86], [-4.42, 4.17, 25.77]], "largest_force_eV_per_A": 0.165}, "run_times": ["structure search with the learned potential PET-MAD and D3 (128 atoms): 281 s on 16 vCPUs (AMD EPYC).", "r²SCAN+rVV10 potentials and edges of a bulk crystal in our DFT code (10 atoms): 12 s on 16 vCPUs (AMD EPYC).", "HSE06 band edges of a bulk crystal in our DFT code (10 atoms): 7 s on 16 vCPUs (AMD EPYC).", "r²SCAN+rVV10 relaxation of a slab in our DFT code, 4 runs (48 to 128 atoms): 38 to 3,681 s each on 16 vCPUs (AMD EPYC, Intel Xeon).", "r²SCAN+rVV10 single point of a slab in our DFT code (128 atoms): 217 s on 60 vCPUs (AMD EPYC).", "r²SCAN+rVV10 single point of a slab in our DFT code, 2 runs (48 to 80 atoms): 37 to 214 s each on 16 vCPUs (AMD EPYC, Intel Xeon).", "r²SCAN+rVV10 single point of a slab in our DFT code, with no result as it stopped with an error, 2 runs: 766 to 781 s each on 16 vCPUs (Intel Xeon)."]}